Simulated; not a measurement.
{"title": "Si (adatom) + Ge (top layer) → Si (top layer) + Ge (adatom), on Si(001)-2×1, with its top layer of Ge", "sort": "incorporation of an adatom", "process": "epitaxy on Si from the vapour, or its doping, pretreatment or contamination", "equation": "Si (adatom) + Ge (top layer) → Si (top layer) + Ge (adatom)", "surface": "Si(001)-2×1, with its top layer of Ge: rows of dimers, eight to a cell. It is clean.", "series": [{"series": "incorporation of an adatom, as the dopant changes (crystal: Si; face: (001)-2×1; cover: none; top layers: with its top layer of Ge)", "what_changes": "the dopant", "here": "Si"}, {"series": "incorporation of an adatom, as the top layers change (dopant: Si; crystal: Si; face: (001)-2×1; cover: none)", "what_changes": "the top layers", "here": "with its top layer of Ge"}], "method": {"slab": "The slab has 7 atomic layers, and was built at the bulk's r²SCAN+rVV10 lattice constants. Its lowest two layers are held, as is the underside's ending of H. The top's reconstruction and cover were chosen, and weren't tested against others. For this record DFT relaxed all but the 64 held atoms of the slab's 145 (Ge₁₆Si₉₇H₃₂), in a periodic cell of 15.37 by 15.37 Å at 90° (2.36 nm²) that is 25 Å high.", "dft": "Plane-wave PAW DFT in our DFT code, with a cutoff of 510 eV (around which the plane waves fade out), the single k-point (0.25, 0.25), Gaussian smearing of 0.02 eV and a dipole correction. Structures were converged on r²SCAN+rVV10's own forces, to 0.03 eV/Å unless a doubt says otherwise, by our optimiser, in which a learned potential only chooses the next point. Each energy is then a single point with a search for lower electronic states, magnetic ones included. The values in HSE06-D3(BJ), rev-vdW-DF2 and RPBE are such single points on r²SCAN+rVV10's structures, and not those methods' own minima or saddles. RPBE has no dispersion term, so can put a state that dispersion binds, as it does a large adsorbed molecule, far too high.", "search": "Where a state's sites or forms were searched, that was done with the potential PET-MAD (PET-MAD-S 1.6, learned from r²SCAN without spin), with D3(BJ) added. DFT relaxed the lowest few, and its lowest is given, passing over any that were seen to have split or swapped atoms. A lower form may exist."}, "known_errors": ["This sort of energy hasn't been checked against measurements.", "On our structures, mostly of non-metals, VASP's single points repeated 133 of r²SCAN+rVV10's barriers to 0.008 eV on average (1% of their mean size), and 159 reaction energies to 0.012 eV (1%). A finer k-mesh moved such values by under 0.01 eV on average (under 1%), and by 0.17 eV at most.", "Energies are electronic ones, extrapolated to no smearing, with no zero-point, thermal or entropy terms and no spin–orbit coupling. They hold for this slab and coverage, and the slab's size wasn't varied for this case."], "values": [{"quantity": "incorporation energy", "definition": "The change in energy as an adatom of Si and one Ge atom of the top layer swap roles, which is negative where that is favoured. Each adatom is in the lowest place that was found near the site. No path between the two was calculated.", "eV": {"r²SCAN+rVV10": -0.28, "HSE06-D3(BJ)": -0.28, "rev-vdW-DF2": -0.29, "RPBE": -0.32}, "agreement": "The slab's 3 methods with dispersion agree on the sign, and span 0.01 eV, or 4% of r²SCAN+rVV10's value. RPBE, without dispersion, has the same sign as r²SCAN+rVV10."}], "states": {"about": "All of these are r²SCAN+rVV10's, unless a key names another method. An atom's number is its place in the cell, and a bonded neighbour is any atom within about 1.3 times the sum of the covalent radii, which at a saddle can be a mere contact. Bader's charges are left out where their basins were doubtful, and on a slab with covalent bonds between like atoms, where their signs can mislead. Löwdin's are on another scale, and are too positive by the electrons that their orbitals miss, as their mean shows. A slab's gap and edges are those of the whole thin slab at its k-points, surface states and underside included, so they aren't the material's own. Those points omit Γ, so they can overstate even the slab's gap, and serve only to compare states. The dipole is the whole cell's, and is positive where its positive end is on top.", "each": [{"state": "Si as an adatom", "formula": "Ge₁₆Si₉₇H₃₂", "forms_relaxed_by_dft": 4, "bonded_neighbours_Å": {"Si145": "Si22 2.39, Ge10 2.40, Ge6 2.47", "Ge11": "Si27 2.45, Si23 2.45, Ge12 2.53"}, "loewdin_charges_e": {"Si145": 0.08, "Ge11": -0.14, "mean of all atoms": 0.04}, "gap_eV": {"r²SCAN+rVV10": 0.68, "HSE06-D3(BJ)": 1.04}, "band_edges_from_the_vacuum_eV": {"r²SCAN+rVV10": {"highest_filled": -5.16, "lowest_empty": -4.48}, "HSE06-D3(BJ)": {"highest_filled": -5.27, "lowest_empty": -4.23}}, "dipole_e_Å": -0.06, "positions_Å": "Ge6 3.19 3.93 15.21; Ge10 2.97 7.59 15.08; Ge11 8.18 7.67 15.41; Ge12 10.58 7.70 14.60; Si22 3.82 5.71 13.58; Si23 7.73 5.89 13.78; Si27 7.75 9.46 13.80; Si145 4.51 5.92 15.86"}, {"state": "Si in the top layer, and the Ge atom that it displaced as an adatom nearby", "formula": "Ge₁₆Si₉₇H₃₂", "forms_relaxed_by_dft": 8, "bonded_neighbours_Å": {"Ge145": "Si11 2.48, Si27 2.50, Ge15 2.49", "Si11": "Si23 2.37, Si27 2.40, Ge12 2.43, Ge145 2.48"}, "loewdin_charges_e": {"Ge145": 0.02, "Si11": 0.04, "mean of all atoms": 0.04}, "gap_eV": {"r²SCAN+rVV10": 0.62, "HSE06-D3(BJ)": 0.97}, "band_edges_from_the_vacuum_eV": {"r²SCAN+rVV10": {"highest_filled": -5.1, "lowest_empty": -4.48}, "HSE06-D3(BJ)": {"highest_filled": -5.2, "lowest_empty": -4.23}}, "dipole_e_Å": -0.05, "positions_Å": "Si11 8.36 7.80 15.06; Ge12 10.73 7.73 14.56; Ge15 8.54 11.42 15.07; Si23 7.72 5.87 13.84; Si27 7.72 9.56 13.56; Ge145 7.01 9.68 15.96"}]}, "run_times": ["relaxations with the learned potential PET-MAD and D3(BJ), 2 runs (145 atoms): 210 to 420 s each on 8 vCPUs (AMD EPYC).", "r²SCAN+rVV10 relaxation in our DFT code, with the learned potential PET-MAD choosing the steps, 12 runs (145 atoms): 48 to 102 s each on 16 vCPUs (AMD EPYC).", "r²SCAN+rVV10 single point in our DFT code, with a search for lower electronic states, 12 runs (145 atoms): 110 to 187 s each on 16 vCPUs (AMD EPYC).", "rev-vdW-DF2 single point in our DFT code, with a search for lower electronic states, 2 runs (145 atoms): 64 to 67 s each on 16 vCPUs (AMD EPYC).", "RPBE single point in our DFT code, with a search for lower electronic states, 2 runs (145 atoms): 53 to 55 s each on 16 vCPUs (AMD EPYC).", "HSE06-D3(BJ) single point in our DFT code, with a search for lower electronic states, 2 runs (145 atoms): 25 to 26 s each on one H200."]}